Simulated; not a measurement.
{"material": "Pm-3m FeCo(110) on R-3m KErS₂(10-14)", "family": "metals on semiconductors and insulators", "design": {"substrate": "KErS2", "film": "FeCo", "fit": 1}, "method": "One abrupt interface between two stoichiometric slabs in vacuum, at 0 K, with the film strained to the substrate. Indices are on the axes of each space group's standard setting. Each crystal was relaxed beforehand in r²SCAN+rVV10 in VASP. The learned potential PET-MAD ranked its faces and endings, and with D3 chose the arrangement, and but for magnetic metals and some other magnets set the film's thinning and inner displacements and each slab's far face, which DFT holds as they are. r²SCAN+rVV10 in our DFT code (PAW, 480 eV, dipole correction) relaxed up to 6 Å on each side of the interface, and the same atoms of each slab alone, for up to three pairs of endings. The values are those of the pair with the highest work of separation less the cost of its two cuts, which is the potential's less what the bare slabs gain in DFT. Band edges are those of the unstrained bulk crystals in HSE06, plus any spin–orbit shift from r²SCAN in VASP, lined up by the atoms' potentials in each slab's middle, and followed to the interface along any field there.", "check_against_measurements": {"summary": "The barriers were compared with published measurements on 249 pairs, whatever face was measured and with a pair's two barriers related by its measured gap, and were 0.45 eV off for electrons and 0.53 for holes (root mean square), with the largest misses on wide gaps. Their differences between two substrates under one metal beat predicting none, though for electrons only narrowly without the gaps of over 5 eV, but those between two metals on one substrate didn't: they were 0.44 eV off against 0.38, though 70% of those measured at 0.2 eV or more had the right sign. The works were compared with those of 62 pairs, mostly from liquid drops on ceramics or glass and then raised by 28% (the median by which the solid metals' calculated surface energies exceed their liquids' measured surface tensions), and were 0.76 J/m² too high on average, most of all on nitrides, SiC and diamond, and their differences were worse than predicting none (1.04 against 0.54 J/m²). The dipole is unchecked. Where two metals' barriers were calculated to differ by 0.65 eV or more, the measured difference was typically a third of that, so a ranking of metals is the calculation's, and may not hold in real contacts. The 25 electron barriers that were calculated at 0.6 eV or less, with 1.5 eV or more for holes, were 0.5 eV too low on average. About a fifth of the library was added after this comparison: most of its magnets, ordered alloys and semimetals, every crystal of over 24 atoms, and those with Pr, Nd or a noble gas. Eleven electron barriers with those metals, seven of them Cr's, were then 0.77 eV off, or 0.43 without Cr on BN, which was 2.2 eV too low. Three more were stopped unfinished.", "properties": {"electron barrier": {"bar": "missed, with an error in a change of substrate of 0.63 eV, against a bar of 0.40 and 1.31 for predicting no change", "least_change_taken_as_resolved": "0.65 eV"}, "hole barrier": {"bar": "missed, with an error in a change of substrate of 0.80 eV, against a bar of 0.40 and 1.71 for predicting no change", "least_change_taken_as_resolved": "0.8 eV"}}, "failed": {"a barrier's change between two metals on one substrate": "an error of 0.44 eV, against a bar of 0.40 and 0.38 for predicting no change", "work of separation": "an error in a change of 1.04 J/m², against a bar of 0.45 and 0.54 for predicting no change"}}, "known_limit": "Against measurements of liquid metals on crystals with a gap, this method's works of separation did worse than predicting no change. They are those of ideal, clean faces, and can be many times the measured ones, above all on diamond, SiC and nitrides. Where our DFT code holds a lanthanide's 4f shell in the core, it uses pslibrary's PAW files with an added f projector. That projector was set by agreement with VASP, so a repeat in VASP isn't wholly independent.", "warnings": ["The 4f electrons of Er are held in the core, as for a trivalent atom, by pslibrary's PAW files with an added f projector that was set by agreement with VASP.", "Nothing tests how far the two crystals would react in time, or whether this interface could be grown. Other faces, endings or oxygen contents can give very different values."], "substrate": {"formula": "KErS2", "space_group": "R-3m", "lattice_lengths_A": [3.98, 3.98, 21.797], "face": "(10-14)", "cells_in_the_ending": 1, "outer_planes_before_relaxing": "KErS, S at 0.4 Å, KErS at 3.0 Å", "on_the_relaxed_bare_face": "each element's outermost atom lies at a depth of 0.0 Å for K, 0.0 Å for S and 0.4 Å for Er", "hse06_gap_eV": 3.2, "r2scan_rvv10_gap_without_spin_orbit_coupling_eV": 2.67, "spin_orbit_coupling_included": true, "bare_ionisation_energy_eV": 5.35, "bare_electron_affinity_eV": 2.15}, "film": {"formula": "FeCo", "space_group": "Pm-3m", "lattice_lengths_A": [2.828, 2.828, 2.828], "face": "(110)", "cells_in_the_ending": 1, "outer_planes_before_relaxing": "FeCo, FeCo at 2.0 Å", "on_the_relaxed_bare_face": "each element's outermost atom lies at a depth of 0.0 Å for Fe and 0.1 Å for Co", "note": "The lattice lengths are the unstrained crystal's, and the bare levels the strained film's.", "bare_work_function_eV": 5.0}, "fit": "3 cells of FeCo(110) on 1 of KErS₂(10-14), with [1-10] along [1-210], in 34.2 Å² and 64 atoms; the film is strained by +1.3% and −0.5% in the plane and −0.5% along its normal", "values": {"electron_barrier_eV": 0.64, "hole_barrier_eV": 2.56, "work_of_separation_J_per_m2": 1.4, "shortest_distance_across_A": 2.4, "interface_dipole_eV": 2.21}, "standard_errors": {}, "definitions": {"electron_barrier_eV": "The substrate's conduction edge less the Fermi level.", "hole_barrier_eV": "The Fermi level less the substrate's valence edge.", "work_of_separation_J_per_m2": "The energy to part the interface into two relaxed slabs, with the film still strained.", "shortest_distance_across_A": "The shortest distance between an atom of the substrate and one of the film.", "interface_dipole_eV": "How far joining raises the film's levels against the substrate's, from where a common vacuum level puts them."}, "search": ["the learned potential PET-MAD, with D3's dispersion, relaxed 32 placings, and has a work of separation of 1.44 J/m² for this one", "KErS₂ ends, before relaxing and in one cell of its face, in KErS, S at 0.4 Å, KErS at 3.0 Å", "FeCo ends, before relaxing and in one cell of its face, in FeCo, FeCo at 2.0 Å", "the potential has no spin, and was given Y in place of Er, Cr in place of Fe and Ni in place of Co", "in the search, ferromagnetic FeCo kept its bulk's structure throughout"], "other_endings": [], "bonding": "shortest distance across 2.40 Å (Fe–S, the film's atom first); contacts within 1.17 times their covalent radii and 0.7 Å of both atoms' shortest: Fe–S 8.8 per nm² at 2.40–2.56 Å, Co–Er 5.8 per nm² at 2.67–3.20 Å, Co–S 2.9 per nm² at 2.70 Å, Co–K 2.9 per nm² at 2.98 Å", "structure": {"cell_A": [[3.98, 0.0, 0.0], [0.0, 8.597, 0.0], [0.0, 0.0, 44.8]], "symbols": "S K Er S S K Er S S K Er S S K Er S S K Er S S K Er S S K Er S Fe Co Fe Co Fe Co Fe Co Fe Co Fe Co Fe Co Fe Co Fe Co Fe Co Fe Co Fe Co Fe Co Fe Co Fe Co Fe Co Fe Co Fe Co", "substrate_atoms": 28, "positions_from_the_learned_potential_A": [[1.99, 8.5, 7.24], [0.01, 6.03, 7.25], [0.0, 1.64, 7.63], [1.99, 3.56, 7.6], [0.0, 1.76, 10.28], [1.99, 7.91, 10.35], [1.99, 3.68, 10.35], [3.98, 5.53, 10.53], [1.99, 3.67, 13.13], [0.0, 1.23, 13.32], [0.0, 5.53, 13.32], [1.99, 7.38, 13.51], [0.0, 5.51, 16.05], [1.99, 3.07, 16.23], [1.99, 7.37, 16.23], [0.0, 0.63, 16.42], [1.99, 7.36, 18.96], [0.0, 4.91, 19.14], [0.0, 0.61, 19.14], [1.99, 2.47, 19.33], [0.0, 0.57, 21.88], [2.0, 6.74, 22.07], [1.99, 2.45, 22.11], [0.0, 4.35, 22.33], [2.0, 2.29, 24.89], [0.03, 8.51, 24.79], [0.02, 4.15, 25.12], [2.13, 6.17, 25.72], [3.82, 1.95, 37.56], [1.83, 3.38, 37.56], [1.83, 1.95, 35.57], [3.82, 3.38, 35.57], [3.82, 1.95, 33.58], [1.83, 3.38, 33.58], [1.83, 1.95, 31.59], [3.82, 3.38, 31.59], [3.82, 1.95, 29.6], [1.83, 3.38, 29.6], [1.83, 1.95, 27.61], [3.82, 3.38, 27.61], [3.82, 4.81, 37.56], [1.83, 6.24, 37.56], [1.83, 4.81, 35.57], [3.82, 6.24, 35.57], [3.82, 4.81, 33.58], [1.83, 6.24, 33.58], [1.83, 4.81, 31.59], [3.82, 6.24, 31.59], [3.82, 4.81, 29.6], [1.83, 6.24, 29.6], [1.83, 4.81, 27.61], [3.82, 6.24, 27.61], [3.82, 7.68, 37.56], [1.83, 0.51, 37.56], [1.83, 7.68, 35.57], [3.82, 0.51, 35.57], [3.82, 7.68, 33.58], [1.83, 0.51, 33.58], [1.83, 7.68, 31.59], [3.82, 0.51, 31.59], [3.82, 7.68, 29.6], [1.83, 0.51, 29.6], [1.83, 7.68, 27.61], [3.82, 0.51, 27.61]], "relaxed_positions_A": [[1.99, 8.5, 7.24], [0.01, 6.03, 7.25], [0.0, 1.64, 7.63], [1.99, 3.56, 7.6], [0.0, 1.76, 10.28], [1.99, 7.91, 10.35], [1.99, 3.68, 10.35], [3.98, 5.53, 10.53], [1.99, 3.67, 13.13], [0.0, 1.23, 13.32], [0.0, 5.53, 13.32], [1.99, 7.38, 13.51], [0.0, 5.51, 16.05], [1.99, 3.07, 16.23], [1.99, 7.37, 16.23], [0.0, 0.63, 16.42], [1.99, 7.36, 18.96], [0.0, 4.91, 19.14], [0.0, 0.61, 19.14], [1.99, 2.47, 19.33], [-0.01, 0.58, 21.83], [1.97, 6.72, 22.09], [1.97, 2.46, 22.05], [-0.02, 4.31, 22.35], [1.96, 2.25, 24.73], [-0.02, 8.49, 24.77], [-0.04, 4.02, 25.13], [1.96, 6.06, 25.62], [3.92, 1.92, 37.48], [1.93, 3.35, 37.48], [1.93, 1.92, 35.49], [3.92, 3.35, 35.49], [3.92, 1.92, 33.5], [1.93, 3.35, 33.5], [1.93, 1.92, 31.52], [3.92, 3.36, 31.52], [3.92, 1.91, 29.56], [1.93, 3.34, 29.54], [1.94, 1.94, 27.25], [3.93, 3.33, 27.7], [3.92, 4.79, 37.48], [1.93, 6.22, 37.48], [1.93, 4.79, 35.49], [3.92, 6.22, 35.49], [3.92, 4.79, 33.5], [1.93, 6.22, 33.5], [1.93, 4.79, 31.5], [3.92, 6.22, 31.51], [3.92, 4.82, 29.53], [1.93, 6.22, 29.5], [1.94, 4.67, 27.58], [3.92, 6.2, 27.48], [3.92, 7.65, 37.48], [1.93, 0.49, 37.48], [1.93, 7.65, 35.49], [3.92, 0.49, 35.49], [3.92, 7.65, 33.5], [1.93, 0.49, 33.5], [1.93, 7.65, 31.5], [3.92, 0.48, 31.52], [3.92, 7.64, 29.5], [1.93, 0.49, 29.52], [1.94, 7.76, 27.54], [3.93, 0.52, 27.69]], "largest_force_eV_per_A": 0.044}, "run_times": ["structure search with the learned potential PET-MAD and D3 (64 atoms): 82 s on 16 vCPUs (Intel Xeon).", "r²SCAN+rVV10 potentials and edges of a bulk crystal in our DFT code (4 atoms): 4 s on 16 vCPUs (AMD EPYC).", "HSE06 band edges of a bulk crystal in our DFT code (4 atoms): 20 s on 16 vCPUs (AMD EPYC).", "r²SCAN+rVV10 relaxation of a slab in our DFT code, 3 runs (28 to 64 atoms): 23 to 808 s each on 16 vCPUs (AMD EPYC, Intel Xeon).", "r²SCAN+rVV10 single point of a slab in our DFT code, 3 runs (28 to 64 atoms): 27 to 318 s each on 16 vCPUs (AMD EPYC, Intel Xeon)."]}